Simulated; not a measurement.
{"property": "nucleation of a metal on a surface: a small cluster, flat against heaped", "metal": "Pd", "atoms": 6, "substrate": "monolayer 1T-HfS₂", "series": ["Pd clusters on monolayer 1T-HfS₂, by the number of atoms", "Clusters of 6 atoms on monolayer 1T-HfS₂, by the metal", "Clusters of 6 Pd atoms, by the substrate"], "slab": "It's one free-standing layer. Its cell has 48 atoms.", "method": "Plane-wave PAW DFT, with a dipole correction, a 2×2 k-mesh and 0.03 eV of Gaussian smearing, from which the energies are extrapolated to none. r²SCAN+rVV10 (cutoff 450 eV) chose the structures. PBEsol (420 eV) and rev-vdW-DF2 (420 eV) relaxed those again wherever they give a value, with no wider search. Each of these has its own lattice constant. HSE06+D3(BJ) (420 eV) gives single points on r²SCAN+rVV10's structures. In the DFT code each final energy had a search for lower electronic states with collinear spins, which doesn't try every magnetic order. There is no spin–orbit, zero-point or thermal term, and no vibrations were calculated. The free atom is in each method's lowest state, which needn't be the real atom's.", "search": "The learned potentials PET-MAD-S v1.6.0 and PET-OMat-S v1.0.0 (with D3) and a third one relaxed 490 random, grown and altered starts, and any that split or came within 4.3 Å of its periodic image was dropped. r²SCAN+rVV10 at 450 eV on a 1×1 k-mesh shifted off Γ began to relax 25 of their low structures, and went on with 8, of which 4 had the full settings. A potential also chose some of the relaxations' steps, but every structure here ends on DFT's own forces (at most 0.06 eV/Å, or 0.08 in the other relaxed methods).", "definitions": "A cluster is heaped if an atom sits on top of others, or stands over 1.2 Å above one and clearly further from the slab, so an upright one counts. Any other is called flat, and can be tilted, puckered or even three-dimensional. Either may be a saddle. One under which a bond of the slab has parted counts apart, as reacted. Reactions, alloying and defects weren't searched for. But for their difference, the energies are of the lower of flat and heaped, and a positive binding is a gain.", "known_errors": "This method missed our own marks against measurements. In r²SCAN+rVV10, dimers' binding on metals had a median error of 47% (0.09 eV; always guessing the measured median gives 34%), too strong in 6 of 14, with the right sign in 10 of 11 changes over 0.1 eV. Lone atoms' binding, nearly all on metals, had a median error of 26% (0.53 eV; always guessing the measured median gives 15%), too strong in 21 of 26, with the right sign in 48 of 62 changes over 0.1 eV. Whether the flat cluster of six is the lower gave the observed wetting in 50 of 59 pairs, and wrongly said 'wets' in 9 and 'does not wet' in 0, while guessing that metals alone are wetted gets 50. No nitride, silica or passivated face was among these. A search of twice the effort from another seed, on 25 random pairs of this sort, ended over 0.1 eV lower for 8 of 129 structures and as much higher for 1 (by at most 1.2 eV, or 11% of that one's binding against free atoms). It found 6 forms that the first hadn't, and missed 3. With a denser mesh (and a metal one layer thicker) or a wider sheet, the binding per atom of 12 clusters of four against free atoms moved by at most 0.09 eV (2%). Heaped less flat moved by at most 0.11 eV (10% of its mean size), but for one case whose new search missed the lowest heap, by 2.0 eV.", "doubts": ["Bulk Pd is magnetic in r²SCAN+rVV10, which the real metal isn't.", "Some of these results are doubtful; see the notes after them."], "energies_eV": {"heaped less flat, for the whole cluster (positive if flat is lower)": {"r²SCAN+rVV10": 0.09, "PBEsol": 0.31, "rev-vdW-DF2": 0.17, "HSE06+D3(BJ)": 0.17}, "binding per atom, against lone adatoms": {"r²SCAN+rVV10": -0.27, "PBEsol": -0.37, "rev-vdW-DF2": -0.28, "HSE06+D3(BJ)": -0.29}, "binding of the last atom, against a lone adatom": {"r²SCAN+rVV10": -0.5, "PBEsol": -0.63, "rev-vdW-DF2": -0.51}, "energy per atom over the bulk metal": {"r²SCAN+rVV10": 1.04, "PBEsol": 0.78, "rev-vdW-DF2": 0.9}, "binding per atom, against free atoms": {"r²SCAN+rVV10": 3.4, "PBEsol": 3.67, "rev-vdW-DF2": 3.12, "HSE06+D3(BJ)": 2.98}, "binding against two clusters, of 4 and 2 atoms": {"r²SCAN+rVV10": 0.0, "PBEsol": -0.05, "rev-vdW-DF2": 0.0, "HSE06+D3(BJ)": -0.05}, "binding against two clusters, of 3 and 3 atoms": {"r²SCAN+rVV10": -0.51, "PBEsol": -0.67, "rev-vdW-DF2": -0.51}}, "agreement_on_the_sign": {"heaped less flat, for the whole cluster (positive if flat is lower)": "all 4 methods agree", "binding per atom, against lone adatoms": "all 4 methods agree"}, "reacted_over_the_lowest_intact_in_r²SCAN+rVV10_eV": -0.02, "structures_in_r²SCAN+rVV10": {"surface_cell_ang": [[14.53, 0.0], [7.27, 12.59]], "flat": {"shape": "planar", "raised_atoms": 0, "distances_between_neighbours_ang": [2.69, 2.72, 2.74, 2.78, 3.01], "each_atom's_nearest_in_the_slab_ang": ["S 2.33, S 2.39", "S 2.31, S 2.42", "S 2.36, S 2.37, S 2.42", "S 2.33, S 2.35", "S 2.34, S 2.40, S 2.50, Hf 2.61", "S 2.34, S 2.36, S 2.37"], "heights_over_the_clean_slab's_highest_atom_but_H_ang": [1.45, 1.42, 0.77, 0.93, 1.08, 0.79], "largest_move_of_a_slab_atom_but_H_ang": 0.4, "bader_charge_e": 0.03, "atoms'_Hirshfeld_moments_muB": [0.0, 0.0, 0.0, 0.0, 0.0, 0.0], "moment_of_the_cell_muB": 0.0, "highest_filled_and_lowest_empty_level_on_the_mesh_from_the_vacuum_eV": [-4.82, -4.24], "binding_within_the_cluster_lifted_off_and_frozen_eV": 6.91, "binding_of_that_frozen_cluster_to_the_slab_eV": 13.51, "distance_to_its_periodic_image_ang": 7.1, "atoms_from_its_middle_ang": ["Pd 1.11 0.81 0.37", "Pd -0.77 -2.32 0.35", "Pd -3.28 -3.11 -0.30", "Pd -1.51 0.22 -0.14", "Pd 4.09 0.99 0.01", "Pd 0.36 3.41 -0.29"], "nearest_slab_atoms_ang": ["S 0.73 -1.09 -0.91", "S -1.66 2.42 -0.91", "S 2.42 2.39 -0.86", "S -3.48 -0.82 -0.91", "S -5.23 -4.14 -1.12", "S 0.35 5.62 -1.12", "S 4.13 -1.11 -1.15", "S -1.28 -4.32 -0.91", "S 5.97 2.24 -1.07", "Hf 4.09 1.17 -2.60", "Hf -1.41 -1.96 -2.21", "Hf 0.38 1.21 -2.18", "Hf -3.23 -5.11 -2.42", "Hf 2.20 4.35 -2.39", "Hf -1.40 4.35 -2.53", "Hf -5.04 -1.99 -2.52", "Hf -3.23 1.19 -2.49"]}, "heaped": {"shape": "three-dimensional", "raised_atoms": 1, "distances_between_neighbours_ang": [2.72, 2.72, 2.73, 2.73, 2.76, 2.85, 2.85, 2.85, 2.85], "each_atom's_nearest_in_the_slab_ang": ["S 2.42, S 2.42, Hf 2.65", "S 2.31, S 2.42, S 2.44", "S 2.32, S 2.43, S 2.43", "S 2.34, S 2.34", "S 2.20", "S 2.42, S 2.42, Hf 2.65"], "heights_over_the_clean_slab's_highest_atom_but_H_ang": [1.39, 0.9, 0.9, 1.03, 2.34, 1.39], "largest_move_of_a_slab_atom_but_H_ang": 0.34, "bader_charge_e": 0.02, "atoms'_Hirshfeld_moments_muB": [0.0, 0.0, 0.0, 0.0, 0.0, 0.0], "moment_of_the_cell_muB": 0.0, "highest_filled_and_lowest_empty_level_on_the_mesh_from_the_vacuum_eV": [-5.17, -4.28], "binding_within_the_cluster_lifted_off_and_frozen_eV": 10.19, "binding_of_that_frozen_cluster_to_the_slab_eV": 10.14, "distance_to_its_periodic_image_ang": 9.7, "atoms_from_its_middle_ang": ["Pd 2.41 -0.87 0.06", "Pd 1.99 1.77 -0.42", "Pd -1.99 1.76 -0.42", "Pd 0.00 -2.11 -0.30", "Pd 0.00 0.32 1.01", "Pd -2.41 -0.88 0.07"], "nearest_slab_atoms_ang": ["S 0.01 0.59 -1.17", "S 1.84 3.92 -1.27", "S -1.83 3.92 -1.26", "S -2.00 -2.89 -1.22", "S 2.01 -2.88 -1.21", "S -3.93 0.52 -1.19", "S 3.94 0.52 -1.20", "Hf 1.86 -0.56 -2.51", "Hf -1.85 -0.56 -2.50", "Hf 0.00 -3.71 -2.66", "Hf -3.62 2.63 -2.66", "Hf 3.63 2.63 -2.66", "Hf 0.00 2.70 -2.58"]}, "reacted": {"shape": "planar", "distances_between_neighbours_ang": [2.59, 2.62, 2.64, 2.65, 2.79, 3.31], "each_atom's_nearest_in_the_slab_ang": ["S 2.33, S 2.36, S 2.44", "S 2.35, S 2.37, Hf 2.61", "S 2.27, S 2.56, Hf 2.60", "S 2.30, S 2.35, S 2.50", "S 2.34, S 2.35, S 2.41", "S 2.41, S 2.45, S 2.46, Hf 2.60"], "heights_over_the_clean_slab's_highest_atom_but_H_ang": [0.65, 1.02, 0.48, 0.7, 0.64, 1.38], "slab_bonds_parted": {"Hf–S": 3}, "largest_move_of_a_slab_atom_but_H_ang": 1.68, "bader_charge_e": -0.38, "atoms'_Hirshfeld_moments_muB": [0.0, 0.0, 0.0, 0.0, 0.0, 0.0], "moment_of_the_cell_muB": 0.0, "highest_filled_and_lowest_empty_level_on_the_mesh_from_the_vacuum_eV": [-5.05, -4.47], "distance_to_its_periodic_image_ang": 6.9, "atoms_from_its_middle_ang": ["Pd 1.91 -2.94 -0.16", "Pd 0.22 -0.97 0.21", "Pd -0.40 1.49 -0.33", "Pd -2.03 3.55 -0.11", "Pd -1.78 -2.88 -0.17", "Pd 2.09 1.74 0.57"], "nearest_slab_atoms_ang": ["S 0.40 3.46 0.47", "S -3.78 2.32 -0.94", "S 0.06 -4.23 -0.74", "S -3.72 -3.96 -0.90", "S 2.50 -0.57 -0.16", "S -1.86 5.80 -0.79", "S 3.88 -4.03 -0.83", "S -1.92 -0.53 -0.70", "S 3.97 2.50 -0.79", "Hf -1.89 1.37 -2.45", "Hf 1.98 1.29 -1.99", "Hf -0.01 -1.92 -2.21", "Hf -3.56 4.51 -2.29", "Hf 0.07 4.49 -1.79", "Hf 3.76 -1.79 -2.01", "Hf 1.93 -4.96 -2.29", "Hf -3.61 -1.82 -2.24", "Hf -1.77 -4.99 -2.31"]}}, "states_in_HSE06+D3(BJ)": {"flat": {"moment_of_the_cell_muB": 0.0, "highest_filled_and_lowest_empty_level_on_the_mesh_from_the_vacuum_eV": [-5.08, -4.08]}, "heaped": {"moment_of_the_cell_muB": 0.0, "highest_filled_and_lowest_empty_level_on_the_mesh_from_the_vacuum_eV": [-5.45, -4.05]}, "clean slab": {"band_edges_from_the_vacuum_on_a_3x3_mesh_through_Gamma_eV": [-7.02, -4.89]}, "D3's_part_of_heaped_less_flat_which_can_jump_with_coordination_eV": 0.06}, "lone_adatom": {"binding_against_the_free_atom_eV": {"r²SCAN+rVV10": 3.67, "PBEsol": 4.04, "rev-vdW-DF2": 3.4, "HSE06+D3(BJ)": 3.28}, "in_r²SCAN+rVV10": {"each_atom's_nearest_in_the_slab_ang": ["S 2.35, S 2.35, S 2.35"], "heights_over_the_clean_slab's_highest_atom_but_H_ang": [0.69], "largest_move_of_a_slab_atom_but_H_ang": 0.19, "bader_charge_e": 0.02, "atoms'_Hirshfeld_moments_muB": [0.0], "moment_of_the_cell_muB": 0.0, "highest_filled_and_lowest_empty_level_on_the_mesh_from_the_vacuum_eV": [-6.26, -4.9]}}, "free_atom's_unpaired_electrons": {"r²SCAN+rVV10": 0.0, "PBEsol": 0.0, "rev-vdW-DF2": 0.0, "HSE06+D3(BJ)": 0.0}, "bulk_metal_cohesive_energy_eV": {"r²SCAN+rVV10": 4.44, "PBEsol": 4.44, "rev-vdW-DF2": 4.02}, "clean_slab_in_r²SCAN+rVV10": {"band_edges_from_the_vacuum_on_a_3x3_mesh_through_Gamma_eV": [-6.71, -5.08]}, "other_runs": "Those of the lone adatom, the clean slab and the other references are in this pair's record of two atoms, and each smaller cluster's in its own.", "notes_on_the_results": {"doubts": ["With 6 Pd a learned potential gave a lower structure that came too near its periodic image, such as an endless chain, so a larger cell may hold a lower and longer shape.", "With 2 Pd a reacted structure lies lower in r²SCAN+rVV10, so the intact ones that the energies use are only metastable."]}, "run_times": ["relaxations with a learned potential, and not DFT, 5 runs (54 atoms): 1 to 13 s each on one shared H100.", "search for a cluster's structures on the learned potential PET-MAD-S v1.6.0 (54 atoms): 316 s on 8 vCPUs (AMD EPYC).", "search for a cluster's structures on the learned potential PET-OMat-S v1.0.0 (54 atoms): 190 s on 8 vCPUs (Intel Xeon).", "r²SCAN+rVV10 points of a first look at a cluster, in the DFT code, 10 runs (54 atoms): 11 to 17 s each on one H100.", "r²SCAN+rVV10 points of a first look at a cluster (first steps chosen on PET-MAD-S v1.6.0, corrected to them), in the DFT code, 8 runs (54 atoms): 18 to 30 s each on one H100.", "r²SCAN+rVV10 points of a first look at a cluster (first steps chosen on PET-OMat-S v1.0.0, corrected to them), in the DFT code, 7 runs (54 atoms): 17 to 22 s each on one H100.", "r²SCAN+rVV10 points that relax a cluster (first steps chosen on PET-OMat-S v1.0.0, corrected to them), in the DFT code, 4 runs (54 atoms): 14 to 28 s each on one H100.", "r²SCAN+rVV10 points that relax a cluster (first steps chosen on PET-MAD-S v1.6.0, corrected to them), in the DFT code, 2 runs (54 atoms): 18 to 23 s each on one H100.", "r²SCAN+rVV10 points that relax a cluster, in the DFT code, 2 runs (54 atoms): 9 to 11 s each on one H100.", "r²SCAN+rVV10 points that relax a cluster, with the search for lower states (first steps chosen on PET-OMat-S v1.0.0, corrected to them), in the DFT code, 3 runs (54 atoms): 34 to 36 s each on one H100.", "r²SCAN+rVV10 points that relax a cluster, with the search for lower states (first steps chosen on PET-MAD-S v1.6.0, corrected to them), in the DFT code (54 atoms): 52 s on one H100.", "PBEsol points that relax a cluster, with the search for lower states (first steps chosen on PET-OMat-S v1.0.0, corrected to them), in the DFT code, 2 runs (54 atoms): 23 to 38 s each on one H100.", "rev-vdW-DF2 points that relax a cluster, with the search for lower states (first steps chosen on PET-OMat-S v1.0.0, corrected to them), in the DFT code, 2 runs (54 atoms): 29 to 32 s each on one H100.", "HSE06+D3(BJ) single point of a cluster on its slab, with the search for lower states, in the DFT code, 2 runs (54 atoms): 43 s each on one H100.", "r²SCAN+rVV10 single points of a cluster lifted off its slab, with the search for lower states, in the DFT code, 2 runs (6 atoms): 17 to 18 s each on one H100."]}